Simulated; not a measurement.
{"subject": "Segregation of Re to the Σ13 (510)[001] symmetric tilt boundary of Mo (bcc)", "series": ["Guests at the Σ13 (510)[001] symmetric tilt boundary of Mo (bcc), in which the guest changes", "Re at the grain boundaries of Mo (bcc), in which the boundary changes", "Re at the Σ13 (510)[001] symmetric tilt boundary of bcc metals, in which the host changes"], "method": "Plane-wave PAW r²SCAN, at a cutoff of 450 eV, with no spin–orbit coupling, zero-point energy or entropy. The periodic cell has 126 sites and one guest for every 0.76 nm² of the boundary, 9.3 Å from its images. Its size is fixed, and its second boundary, whose atoms are held, is 13.2 Å away. The learned potential PET-MAD proposed forms at the boundary from 22 starts. r²SCAN relaxed 7 of those forms, mostly the likeliest to be lowest. The perfect crystal, in a cell of 128 sites, was searched likewise. The starts had the guest both on sites and in holes, and an atom that it replaces goes to the perfect crystal. A guest beside a vacancy wasn't tried, and a large one may lie lower there. Relaxations ran to 0.015 eV/Å, looser than the program's default, on 6 k-points with a Gaussian smearing of 0.25 eV. Each energy is a single point on 30 k-points, at a smearing of 0.15 eV, with a search for lower electronic states, extrapolated to no smearing. In those the program solves a few k-points and interpolates to the rest, which isn't its default, and the search's trials take a coarser mesh. The other cells' meshes are about as dense. The other methods are such single points on r²SCAN's lowest structures, scaled to their own volume of Mo: PBEsol (330 eV, lengths × 0.9932) and RPBE (330 eV, lengths × 1.008). Neighbours are an element's atoms up to 1.25 times as far as its nearest. A segregation energy is a form's energy less that of the guest's lowest form in the perfect crystal, so a negative one means that the boundary binds it. Whether the guest would dissolve or precipitate isn't tested.", "known_errors": "In our tests on 14 cases in metals, twice the area moved the lowest segregation energy by 0.04 eV on average (6% of the mean size, and at most 0.20 eV), and the change in the work of separation by 0.05 eV on average (5% of the mean size, and at most 0.39 eV). Harder searches on other potentials found a form over 0.05 eV lower, in the bulk or at the boundary, in none of 40 random cases, and on the faces in 1 of 40.", "lab_check": "This sort missed its lab check, of segregation energies in metals. Differences between guests' enthalpies in one metal were off by 0.43 eV, or 139% of their measured size. The median of three of our higher-energy boundaries stood for a polycrystal. Ours is the lowest site's energy at 0 K, while a measurement is made hot, and averages over many sites.", "clean_boundary": {"method": "r²SCAN", "crystal": "bcc", "sigma": 13, "disorientation_deg": 22.62, "energy_J_m2": 1.951, "excess_volume_A": 0.21, "work_of_separation_J_m2": 4.9, "roomiest_hole_radius_A": 2.31, "roomiest_hole_radius_in_the_bulk_A": 1.76, "repeat_in_coincidence_cells": 1, "found_by": "A search of 3,068 trials on interatomic potentials, ranked by the learned PET-MAD, varied the grains' slide, the boundary's number of atoms and its repeat, at the crystal's composition. r²SCAN relaxed the lowest candidates, and this is the lowest of those that ended soundly, or the simplest that ties with it."}, "in_the_perfect_crystal": [{"form": "in place of Mo", "r²SCAN": {"site_without_the_guest": {"neighbours": "14 Mo at a mean 2.91 Å", "Voronoi_volume_A3": 15.6}, "guest_to_neighbours_A": {"Mo": [2.72, 2.72, 2.72, 2.73, 2.73, 2.73, 2.73, 2.73, 3.14, 3.14, 3.14, 3.14, 3.14, 3.14]}, "guest_Voronoi_volume_A3": 15.6, "largest_move_of_the_host_A": 0.01, "guest_Bader_charge_e": -0.83}}], "at_the_boundary": [{"form": "in place of Mo, 1.3 Å from the plane", "such_places_per_nm2": 7.9, "r²SCAN": {"site_without_the_guest": {"neighbours": "10 Mo at a mean 2.78 Å", "Voronoi_volume_A3": 16.1}, "guest_to_neighbours_A": {"Mo": [2.54, 2.59, 2.59, 2.63, 2.63, 2.73, 2.74, 2.92, 3.13, 3.14]}, "guest_Voronoi_volume_A3": 15.7, "largest_move_of_the_host_A": 0.05, "guest_Bader_charge_e": -0.76, "segregation_energy_eV": -0.29}}, {"form": "in place of Mo, on the plane (the tightest site)", "such_places_per_nm2": 3.95, "r²SCAN": {"site_without_the_guest": {"neighbours": "13 Mo at a mean 2.84 Å", "Voronoi_volume_A3": 15.0}, "guest_to_neighbours_A": {"Mo": [2.62, 2.62, 2.63, 2.63, 2.72, 2.72, 2.73, 2.74, 3.01, 3.01, 3.14, 3.15, 3.15]}, "guest_Voronoi_volume_A3": 14.9, "largest_move_of_the_host_A": 0.02, "guest_Bader_charge_e": -0.8, "segregation_energy_eV": -0.24}}, {"form": "in place of Mo, 3.0 Å from the plane", "such_places_per_nm2": 7.9, "r²SCAN": {"site_without_the_guest": {"neighbours": "14 Mo at a mean 2.90 Å", "Voronoi_volume_A3": 15.4}, "guest_to_neighbours_A": {"Mo": [2.67, 2.67, 2.67, 2.68, 2.73, 2.73, 2.8, 2.8, 3.0, 3.07, 3.11, 3.15, 3.15, 3.27]}, "guest_Voronoi_volume_A3": 15.4, "largest_move_of_the_host_A": 0.02, "guest_Bader_charge_e": -0.8, "segregation_energy_eV": -0.1}}, {"form": "in place of Mo, 2.2 Å from the plane", "such_places_per_nm2": 7.9, "r²SCAN": {"site_without_the_guest": {"neighbours": "12 Mo at a mean 2.89 Å", "Voronoi_volume_A3": 16.5}, "guest_to_neighbours_A": {"Mo": [2.6, 2.6, 2.68, 2.68, 2.82, 2.82, 2.91, 2.91, 3.01, 3.14, 3.15, 3.16]}, "guest_Voronoi_volume_A3": 16.2, "largest_move_of_the_host_A": 0.06, "guest_Bader_charge_e": -0.84, "segregation_energy_eV": -0.08}}, {"form": "in place of Mo, 1.6 Å from the plane", "such_places_per_nm2": 7.9, "r²SCAN": {"site_without_the_guest": {"neighbours": "14 Mo at a mean 2.93 Å", "Voronoi_volume_A3": 16.0}, "guest_to_neighbours_A": {"Mo": [2.63, 2.63, 2.7, 2.71, 2.81, 2.81, 2.85, 2.85, 3.02, 3.15, 3.15, 3.2, 3.2, 3.22]}, "guest_Voronoi_volume_A3": 15.9, "largest_move_of_the_host_A": 0.03, "guest_Bader_charge_e": -0.79, "segregation_energy_eV": -0.04}}, {"form": "in place of Mo, 3.5 Å from the plane", "such_places_per_nm2": 7.9, "r²SCAN": {"site_without_the_guest": {"neighbours": "13 Mo at a mean 2.89 Å", "Voronoi_volume_A3": 15.7}, "guest_to_neighbours_A": {"Mo": [2.69, 2.7, 2.71, 2.71, 2.73, 2.73, 2.73, 2.73, 3.11, 3.13, 3.15, 3.15, 3.17]}, "guest_Voronoi_volume_A3": 15.6, "largest_move_of_the_host_A": 0.05, "guest_Bader_charge_e": -0.82, "segregation_energy_eV": 0.03}}, {"form": "in place of Mo, on the plane (the roomiest site)", "such_places_per_nm2": 3.95, "r²SCAN": {"site_without_the_guest": {"neighbours": "15 Mo at a mean 3.09 Å", "Voronoi_volume_A3": 18.9}, "guest_to_neighbours_A": {"Mo": [2.87, 2.87, 2.88, 2.88, 2.9, 2.92, 2.93, 2.94, 3.13, 3.13, 3.14, 3.28, 3.28, 3.5, 3.52]}, "guest_Voronoi_volume_A3": 18.6, "largest_move_of_the_host_A": 0.03, "guest_Bader_charge_e": -0.71, "segregation_energy_eV": 0.2}}], "lowest_form": {"segregation_energy_eV": {"r²SCAN": -0.29, "PBEsol": -0.26, "RPBE": -0.27}, "agreement": "The methods agree on the sign. In r²SCAN, PBEsol and RPBE the boundary binds the guest. They span 0.03 eV, or 10% of the largest."}, "cohesion": {"method": "The cell is parted at the weakest cut that was found for the clean boundary (others may be as weak) by 13 Å of vacuum, with a dipole correction, and relaxed. The change in the work of separation is the guest's energy on the faces less that in its lowest form at the boundary (Rice and Wang's measure), so a positive one strengthens it and a negative one embrittles it. This is ideal brittle parting, with no plasticity, and it matters only as far as the guest gathers there. r²SCAN relaxed 6 of the potential's forms on the faces.", "lab_check": "This sort passed its lab check, of the sign of a guest's effect on cohesion in metals. Most of those measurements are loose, and the size of the change is unchecked.", "with_the_guest_in_its_lowest_form_on_or_just_under_either_face": {"form": "in place of Mo, 1.6 Å beneath the outermost plane of a face", "r²SCAN": {"site_without_the_guest": {"neighbours": "13 Mo at a mean 2.87 Å", "Voronoi_volume_A3": 15.6}, "guest_to_neighbours_A": {"Mo": [2.56, 2.56, 2.59, 2.59, 2.77, 2.77, 2.79, 2.79, 3.11, 3.11, 3.15, 3.15, 3.17]}, "guest_Voronoi_volume_A3": 15.3, "largest_move_of_the_host_A": 0.07, "guest_Bader_charge_e": -0.6, "change_in_work_function_eV": 0.03, "segregation_energy_eV": -0.12}, "change_in_work_of_separation_eV_per_guest": {"r²SCAN": 0.16, "PBEsol": 0.13, "RPBE": 0.15}, "at_this_coverage": {"r²SCAN": {"J_m2": 0.03, "percent_of_the_clean_work": 0.7}}, "agreement": "The methods agree on the sign. In r²SCAN, PBEsol and RPBE it raises the work of separation of the boundary. They span 0.03 eV, or 19% of the largest."}, "with_the_guest_left_where_that_cut_finds_it": {"form": "in place of Mo, 1.1 Å beneath the outermost plane of a face, though open to the vacuum", "r²SCAN": {"site_without_the_guest": {"neighbours": "10 Mo at a mean 2.86 Å"}, "guest_to_neighbours_A": {"Mo": [2.53, 2.53, 2.67, 2.67, 2.73, 2.73, 3.04, 3.1, 3.1, 3.15, 3.15]}, "largest_move_of_the_host_A": 0.19, "guest_Bader_charge_e": -0.67, "change_in_work_function_eV": 0.0, "segregation_energy_eV": -0.06}, "change_in_work_of_separation_eV_per_guest": {"r²SCAN": 0.23, "PBEsol": 0.21, "RPBE": 0.21}, "at_this_coverage": {"r²SCAN": {"J_m2": 0.05, "percent_of_the_clean_work": 1.0}}, "agreement": "The methods agree on the sign. In r²SCAN, PBEsol and RPBE it raises the work of this parting, which isn't the easiest. They span 0.02 eV, or 9% of the largest."}}, "structure": {"about": "The lowest form at the boundary, relaxed in r²SCAN, in Å, from the guest outwards. The boundary is normal to z.", "cell": [[4.726, 8.033, 0.0], [-4.726, 8.033, 0.0], [0.0, 0.0, 26.383]], "atoms": "Re 0.00 0.00 0.00; Mo 0.02 -0.06 2.54; Mo -1.57 -1.87 -0.86; Mo 1.57 -1.87 -0.86; Mo -1.57 1.29 -1.66; Mo 1.58 1.29 -1.66; Mo -1.57 1.81 1.31; Mo 1.58 1.81 1.31; Mo 0.00 -0.60 -2.86; Mo 3.13 -0.02 0.05; Mo -3.14 -0.02 0.06; Mo 0.01 3.17 -0.29; Mo 0.01 -3.06 1.30; Mo -3.15 -0.03 2.59; Mo 3.18 -0.03 2.59; Mo 0.00 -3.66 -2.14; Mo 0.00 2.53 -3.42; Mo -1.56 -1.88 3.52; Mo -3.15 -0.60 -2.85; Mo 3.15 -0.60 -2.85; Mo 1.59 -1.88 3.52; Mo 0.01 3.16 2.92; Mo -1.56 1.28 4.28; Mo 1.58 1.28 4.28; Mo -1.57 -2.43 -4.01; Mo 1.58 -2.43 -4.01; Mo -1.57 0.67 -4.67; Mo 1.58 0.66 -4.67; Mo -1.57 4.37 -2.14; Mo 1.58 4.37 -2.14; Mo -1.57 -4.86 -0.29; Mo 1.58 -4.86 -0.29; Mo -3.15 2.53 -3.43; Mo 3.16 2.53 -3.43; Mo -1.57 4.96 1.31; Mo 1.58 4.96 1.31; Mo 0.01 -0.60 5.48; Mo -1.56 -4.86 2.92; Mo 1.59 -4.86 2.92; Mo 0.00 -1.20 -5.88; Mo 0.01 -3.67 4.77; Mo 0.00 6.16 -0.87; Mo -3.14 -0.60 5.49; Mo 0.01 -6.22 1.32; Mo 3.16 -0.60 5.49; Mo 0.01 2.52 6.05; Mo -1.56 4.36 4.77; Mo 1.59 4.36 4.77; Mo -1.57 3.75 -5.28; Mo 1.58 3.75 -5.28; Mo -3.15 -1.20 -5.88; Mo 3.15 -1.20 -5.88; Mo 0.00 -4.29 -5.28; Mo 0.01 1.90 -6.54; Mo 0.00 5.60 -4.01; Mo 0.00 -6.74 -1.66; Mo 0.01 6.14 3.51; Mo -1.57 -2.44 6.65; Mo 1.59 -2.44 6.65; Mo -3.14 2.52 6.06; Mo 3.16 2.52 6.06; Mo -1.56 0.66 7.30; Mo 1.59 0.66 7.30; Mo -3.15 1.90 -6.55; Mo 3.16 1.90 -6.55; Mo -1.57 0.06 -7.70; Mo 1.58 0.06 -7.70; Mo -1.57 -3.06 -7.13; Mo 1.58 -3.06 -7.13; Mo 0.01 -6.75 4.29; Mo 0.01 -1.20 8.52; Mo 0.01 5.60 6.65; Mo 0.01 4.97 -7.14; Mo 0.00 -7.37 -4.67; Mo -1.56 3.74 7.91; Mo 1.59 3.74 7.91; Mo 0.01 -4.29 7.91; Mo 0.01 -1.83 -8.90; Mo -1.57 3.12 -8.42; Mo 1.58 3.12 -8.42; Mo -3.14 -1.20 8.52; Mo 3.16 -1.20 8.52; Mo 0.01 1.89 9.18; Mo -3.15 -1.83 -8.90; Mo 3.16 -1.83 -8.90; Mo 0.01 -4.91 -8.42; Mo 0.01 1.34 -9.68; Mo -3.14 1.89 9.18; Mo 3.16 1.89 9.18; Mo -3.15 1.34 -9.68; Mo 3.16 1.34 -9.68; Mo -1.57 -3.07 9.77; Mo 1.58 -3.07 9.77; Mo 0.01 -7.37 7.30; Mo -1.57 0.06 10.34; Mo 1.58 0.06 10.34; Mo -1.57 -0.51 -10.61; Mo 1.58 -0.51 -10.61; Mo 0.01 4.97 9.77; Mo -1.57 -3.71 -10.27; Mo 1.58 -3.71 -10.27; Mo 0.01 -7.97 -7.70; Mo 0.01 4.32 -10.27; Mo -1.57 3.12 11.05; Mo 1.58 3.12 11.05; Mo 0.01 -1.83 11.53; Mo -3.14 -1.83 11.53; Mo 0.01 -4.91 11.05; Mo 3.16 -1.83 11.53; Mo 0.01 -2.35 -11.88; Mo -1.57 2.54 -11.88; Mo 1.58 2.54 -11.88; Mo 0.01 1.34 12.31; Mo -3.14 -2.35 -11.88; Mo 3.16 -2.35 -11.88; Mo -3.14 1.34 12.31; Mo 3.16 1.34 12.31; Mo 0.01 7.52 -10.61; Mo 0.01 -7.97 10.34; Mo 0.01 -5.50 -11.88; Mo -1.57 -0.51 -13.14; Mo 1.58 -0.51 -13.14; Mo -1.57 -3.71 12.90; Mo 1.58 -3.71 12.90; Mo 0.01 4.32 12.90; Mo 0.01 7.52 -13.14"}, "run_times": ["relaxations with the learned potential PET-MAD, which propose the guest's sites, 3 runs (126 to 128 atoms): 66 to 127 s each on 16 vCPUs (AMD EPYC, Intel Xeon).", "r²SCAN relaxation, 13 runs (126 to 129 atoms): 177 to 1,567 s each on 8 vCPUs (AMD EPYC, AMD EPYC 9755, Intel Xeon).", "r²SCAN single point, with a search for lower electronic states, in the DFT code, 11 runs (126 to 128 atoms): 340 to 3,927 s each on 16 vCPUs (AMD EPYC, Intel Xeon).", "r²SCAN single point, with a search for lower electronic states, in the DFT code, 3 runs (126 to 128 atoms): 40 to 65 s each on one H200.", "PBEsol stresses of the perfect crystal, for its lattice, in the DFT code (1 atoms): 5 s on 16 vCPUs (AMD EPYC).", "PBEsol single point, with a search for lower electronic states, in the DFT code (128 atoms): 28 s on one H100.", "PBEsol single point, with a search for lower electronic states, in the DFT code, 2 runs (126 to 128 atoms): 21 to 24 s each on one H200.", "RPBE stresses of the perfect crystal, for its lattice, in the DFT code (1 atoms): 4 s on 16 vCPUs (AMD EPYC).", "RPBE single point, with a search for lower electronic states, in the DFT code, 2 runs (126 to 128 atoms): 21 to 27 s each on one H200.", "RPBE single point, with a search for lower electronic states, in the DFT code (128 atoms): 17 s on one H100.", "PBEsol single point, with a search for lower electronic states, in the DFT code, 4 runs (126 atoms): 283 to 977 s each on 16 vCPUs (AMD EPYC, Intel Xeon).", "RPBE single point, with a search for lower electronic states, in the DFT code, 4 runs (126 atoms): 352 to 569 s each on 16 vCPUs (AMD EPYC, Intel Xeon).", "r²SCAN relaxation (126 atoms): 16 s on one H200.", "r²SCAN relaxation, 7 runs (126 to 127 atoms): 328 to 1,175 s each on 16 vCPUs (AMD EPYC, Intel Xeon)."]}